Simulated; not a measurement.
{"material": "P2/c ZnWO₄(010) on P6₃mc CdBr₂(0001) [4H polytype]", "family": "junctions of semiconductors and insulators", "design": {"substrate": "CdBr2", "film": "ZnWO4", "fit": 1}, "method": "One abrupt interface between two stoichiometric slabs in vacuum, at 0 K, with the film strained to the substrate. Indices are on the axes of each space group's standard setting. Each crystal was relaxed beforehand in r²SCAN+rVV10 in VASP. The learned potential PET-MAD ranked its faces and endings, and with D3 chose the arrangement, and but for magnetic metals and some other magnets set the film's thinning and inner displacements and each slab's far face, which DFT holds as they are. r²SCAN+rVV10 in our DFT code (PAW, 480 eV, dipole correction) relaxed up to 6 Å on each side of the interface, and the same atoms of each slab alone, for up to three pairs of endings. The values are those of the pair with the highest work of separation less the cost of its two cuts, which is the potential's less what the bare slabs gain in DFT. Band edges are those of the unstrained bulk crystals in HSE06, plus any spin–orbit shift from r²SCAN in VASP, lined up by the atoms' potentials in each slab's middle, and followed to the interface along any field there.", "check_against_measurements": {"summary": "The valence offsets were compared with published measurements on 103 pairs, whatever face was measured, and the conduction offsets on 40, many of them derived from measured gaps. They were 0.91 and 0.93 eV off (root mean square). Half of the valence offsets were within 0.38 eV, but 19 missed by over 1 eV, and the worst by 3.9 eV. Sorted afterwards, those with a face that is said to be made neutral by a partly filled plane, or with a warning of a field, did no better than predicting no change, and those with a gap of over 6 eV were about 1.2 eV off. The work and the dipole are unchecked. About a fifth of the library was added after this comparison: most of its magnets, ordered alloys and semimetals, every crystal of over 24 atoms, and those with Pr, Nd or a noble gas.", "properties": {"valence offset": {"bar": "missed, with a mean error in a change of 0.92 eV, against a bar of 0.35 and 1.76 for predicting no change", "least_change_taken_as_resolved": "0.95 eV"}, "conduction offset": {"bar": "missed, with a mean error in a change of 0.70 eV, against a bar of 0.35 and 1.42 for predicting no change", "least_change_taken_as_resolved": "0.95 eV"}}}, "warnings": ["Nothing tests how far the two crystals would react in time, or whether this interface could be grown. Other faces, endings or oxygen contents can give very different values."], "substrate": {"formula": "CdBr2", "space_group": "P6_3mc", "lattice_lengths_A": [3.99, 3.99, 12.612], "face": "(0001)", "cells_in_the_ending": 1, "outer_planes_before_relaxing": "Br, Cd at 1.6 Å", "on_the_relaxed_bare_face": "each element's outermost atom lies at a depth of 0.0 Å for Br and 1.6 Å for Cd", "hse06_gap_eV": 3.89, "r2scan_rvv10_gap_without_spin_orbit_coupling_eV": 3.42, "spin_orbit_coupling_included": true, "bare_ionisation_energy_eV": 7.82, "bare_electron_affinity_eV": 3.94}, "film": {"formula": "ZnWO4", "space_group": "P2/c", "lattice_lengths_A": [4.661, 5.689, 4.908], "face": "(010)", "cells_in_the_ending": 1, "outer_planes_before_relaxing": "O₂, Zn at 0.3 Å, W at 1.1 Å, O₂ at 1.6 Å", "on_the_relaxed_bare_face": "each element's outermost atom lies at a depth of 0.0 Å for O, 0.6 Å for Zn and 1.0 Å for W", "note": "The lattice lengths are the unstrained crystal's, and the bare levels the strained film's.", "hse06_gap_eV": 4.35, "r2scan_rvv10_gap_without_spin_orbit_coupling_eV": 3.26, "spin_orbit_coupling_included": true, "bare_ionisation_energy_eV": 8.35, "bare_electron_affinity_eV": 4.0}, "fit": "3 cells of ZnWO₄(010) on 5 of CdBr₂(0001), with [10-1] along [1-100], in 68.9 Å² and 204 atoms; the film is strained by +3.3% and −2.7% in the plane and +0.4% along its normal", "values": {"valence_offset_eV": -0.42, "conduction_offset_eV": 0.04, "work_of_separation_J_per_m2": 0.27, "shortest_distance_across_A": 3.16, "interface_dipole_eV": 0.1, "alignment": "between types I and II, as the two conduction edges are nearly level"}, "standard_errors": {}, "definitions": {"valence_offset_eV": "The film's valence edge less the substrate's.", "conduction_offset_eV": "The film's conduction edge less the substrate's.", "work_of_separation_J_per_m2": "The energy to part the interface into two relaxed slabs, with the film still strained.", "shortest_distance_across_A": "The shortest distance between an atom of the substrate and one of the film.", "interface_dipole_eV": "How far joining raises the film's levels against the substrate's, from where a common vacuum level puts them."}, "search": ["the learned potential PET-MAD, with D3's dispersion, relaxed 32 placings, and has a work of separation of 0.25 J/m² for this one", "CdBr₂ ends, before relaxing and in one cell of its face, in Br, Cd at 1.6 Å", "ZnWO₄ ends, before relaxing and in one cell of its face, in O₂, Zn at 0.3 Å, W at 1.1 Å, O₂ at 1.6 Å", "this CdBr₂ is the 4H polytype, with four planes of anions to a repeat"], "other_endings": [], "bonding": "shortest distance across 3.16 Å (O–Br, the film's atom first); contacts within 1.17 times their covalent radii and 0.7 Å of both atoms' shortest: none", "structure": {"cell_A": [[0.0, 6.911, 0.0], [-9.975, -3.455, 0.0], [0.0, 0.0, 60.48]], "symbols": "Br Cd Br Br Cd Br Br Cd Br Br Cd Br Br Cd Br Br Cd Br Br Cd Br Br Cd Br Br Cd Br Br Cd Br Br Cd Br Br Cd Br Br Cd Br Br Cd Br Br Cd Br Br Cd Br Br Cd Br Br Cd Br Br Cd Br Br Cd Br O O Zn W O O O O W Zn O O O O Zn W O O O O W Zn O O O O Zn W O O O O W Zn O O O O Zn W O O O O W Zn O O O O Zn W O O O O W Zn O O O O Zn W O O O O W Zn O O O O Zn W O O O O W Zn O O O O Zn W O O O O W Zn O O O O Zn W O O O O W Zn O O O O Zn W O O O O W Zn O O O O Zn W O O O O W Zn O O O O Zn W O O O O W Zn O O", "substrate_atoms": 60, "positions_from_the_learned_potential_A": [[-7.98, 2.3, 7.19], [-5.98, 1.15, 8.75], [-7.98, -0.0, 10.31], [-5.98, 1.15, 13.45], [-7.98, 2.3, 15.02], [-7.98, 0.0, 16.59], [-7.98, 2.3, 19.76], [-5.98, 1.15, 21.33], [-7.98, 0.0, 22.9], [-6.02, 1.22, 26.04], [-8.0, 2.37, 27.64], [-7.99, 0.05, 29.17], [-3.99, 2.3, 7.19], [-1.99, 1.15, 8.75], [-3.99, -0.0, 10.31], [-2.0, 1.15, 13.45], [-3.99, 2.3, 15.02], [-3.99, 0.0, 16.59], [-3.99, 2.3, 19.76], [-2.0, 1.15, 21.33], [-3.99, 0.0, 22.9], [-2.0, 1.21, 26.0], [-4.01, 2.38, 27.54], [-3.98, 0.11, 29.13], [-5.98, -1.16, 7.19], [-3.99, 4.6, 8.75], [-5.98, 3.45, 10.31], [-3.99, 4.61, 13.45], [-5.98, -1.15, 15.02], [-5.98, 3.46, 16.59], [-5.98, -1.15, 19.76], [-3.99, 4.61, 21.33], [-5.98, 3.46, 22.9], [-4.03, 4.68, 26.02], [-6.0, -1.07, 27.61], [-6.01, 3.55, 29.16], [-9.97, -1.16, 7.19], [-7.98, -2.31, 8.75], [-9.97, 3.45, 10.31], [-7.98, -2.3, 13.45], [-0.0, 2.3, 15.02], [0.0, 0.0, 16.59], [-0.0, 2.3, 19.76], [-7.98, -2.3, 21.33], [0.0, 0.0, 22.9], [-8.01, -2.25, 26.05], [-0.02, 2.36, 27.59], [-0.05, 0.05, 29.16], [-1.99, 5.75, 7.19], [-9.97, 1.15, 8.75], [-2.0, 3.45, 10.31], [-9.97, 1.15, 13.45], [-2.0, 5.76, 15.02], [-2.0, 3.46, 16.59], [-2.0, 5.76, 19.76], [-9.97, 1.15, 21.33], [-2.0, 3.46, 22.9], [-9.96, 1.21, 26.04], [-2.01, 5.83, 27.55], [-2.02, 3.54, 29.08], [-3.95, 3.41, 53.29], [-6.81, 3.78, 53.29], [-5.38, 0.14, 52.69], [-5.38, 3.6, 52.25], [-5.66, 1.8, 51.72], [-8.42, 1.94, 51.71], [-6.73, 3.67, 50.54], [-4.02, 3.52, 50.54], [-7.04, 1.87, 50.05], [-7.04, -1.59, 49.38], [-8.42, 2.2, 48.97], [-5.66, 1.53, 48.97], [-4.0, 3.27, 47.59], [-6.74, 3.93, 47.59], [-5.37, 0.14, 47.22], [-5.37, 3.6, 46.48], [-5.7, 1.78, 46.03], [-8.38, 1.96, 46.02], [-6.72, 3.69, 44.83], [-4.03, 3.51, 44.83], [-7.04, 1.87, 44.37], [-7.04, -1.59, 43.64], [-8.41, 2.2, 43.26], [-5.67, 1.54, 43.27], [-4.0, 3.27, 41.88], [-6.74, 3.93, 41.88], [-5.37, 0.14, 41.5], [-5.37, 3.6, 40.77], [-5.7, 1.78, 40.31], [-8.38, 1.96, 40.31], [-6.72, 3.69, 39.12], [-4.03, 3.51, 39.12], [-7.04, 1.87, 38.66], [-7.04, -1.59, 37.93], [-8.41, 2.2, 37.55], [-5.67, 1.54, 37.55], [-3.99, 3.25, 36.17], [-6.75, 3.93, 36.17], [-5.37, 0.13, 35.77], [-5.37, 3.59, 35.08], [-5.68, 1.78, 34.61], [-8.38, 1.94, 34.6], [-6.74, 3.66, 33.42], [-3.98, 3.51, 33.42], [-7.03, 1.86, 32.9], [-7.03, -1.6, 32.42], [-8.45, 2.06, 31.85], [-5.6, 1.65, 31.85], [-0.62, -0.05, 53.29], [-3.48, 0.33, 53.29], [-2.05, 3.59, 52.69], [-2.05, 0.14, 52.25], [-2.33, 5.25, 51.72], [-5.09, -1.51, 51.71], [-3.4, 0.21, 50.54], [-0.7, 0.07, 50.54], [-3.71, 5.32, 50.05], [-3.71, 1.87, 49.38], [-5.09, -1.25, 48.97], [-2.33, 4.99, 48.97], [-0.68, -0.19, 47.59], [-3.42, 0.47, 47.59], [-2.05, 3.59, 47.22], [-2.05, 0.14, 46.48], [-2.37, 5.23, 46.03], [-5.05, -1.5, 46.02], [-3.39, 0.23, 44.83], [-0.71, 0.05, 44.83], [-3.71, 5.32, 44.37], [-3.71, 1.87, 43.64], [-5.08, -1.26, 43.26], [-2.34, 5.0, 43.27], [-0.68, -0.19, 41.88], [-3.42, 0.47, 41.88], [-2.05, 3.59, 41.5], [-2.05, 0.14, 40.77], [-2.37, 5.23, 40.31], [-5.05, -1.5, 40.31], [-3.39, 0.23, 39.12], [-0.71, 0.05, 39.12], [-3.71, 5.32, 38.66], [-3.71, 1.87, 37.93], [-5.08, -1.26, 37.55], [-2.34, 5.0, 37.55], [-0.66, -0.2, 36.18], [-3.43, 0.48, 36.18], [-2.05, 3.59, 35.77], [-2.05, 0.13, 35.09], [-2.36, 5.24, 34.61], [-5.06, -1.52, 34.6], [-3.42, 0.21, 33.44], [-0.66, 0.05, 33.44], [-3.7, 5.32, 32.91], [-3.7, 1.85, 32.43], [-5.13, -1.4, 31.86], [-2.28, 5.15, 31.86], [-7.27, -0.05, 53.29], [-0.16, 3.78, 53.29], [-8.7, 3.59, 52.69], [-8.7, 0.14, 52.25], [-8.98, -1.66, 51.72], [-1.77, 1.94, 51.71], [-0.08, 3.67, 50.54], [-7.35, 0.07, 50.54], [-0.39, 1.87, 50.05], [-0.39, 5.32, 49.38], [-1.77, 2.2, 48.97], [-8.98, -1.92, 48.97], [-7.33, -0.19, 47.59], [-0.09, 3.93, 47.59], [-8.7, 3.59, 47.22], [-8.7, 0.14, 46.48], [-9.02, -1.68, 46.03], [-1.73, 1.96, 46.02], [-0.07, 3.69, 44.83], [-7.36, 0.05, 44.83], [-0.39, 1.87, 44.37], [-0.39, 5.32, 43.64], [-1.76, 2.2, 43.26], [-8.99, -1.91, 43.27], [-7.33, -0.19, 41.88], [-0.09, 3.93, 41.88], [-8.7, 3.59, 41.5], [-8.7, 0.14, 40.77], [-9.02, -1.68, 40.31], [-1.73, 1.96, 40.31], [-0.07, 3.69, 39.12], [-7.36, 0.05, 39.12], [-0.39, 1.87, 38.66], [-0.39, 5.32, 37.93], [-1.76, 2.2, 37.55], [-8.99, -1.91, 37.55], [-7.32, -0.2, 36.17], [-0.1, 3.93, 36.17], [-8.7, 3.59, 35.77], [-8.7, 0.14, 35.09], [-9.01, -1.67, 34.61], [-1.73, 1.94, 34.61], [-0.1, 3.67, 33.42], [-7.32, 0.05, 33.42], [-0.38, 1.85, 32.91], [-0.37, 5.32, 32.42], [-1.8, 2.03, 31.86], [-8.93, -1.79, 31.86]], "relaxed_positions_A": [[-7.98, 2.3, 7.19], [-5.98, 1.15, 8.75], [-7.98, -0.0, 10.31], [-5.98, 1.15, 13.45], [-7.98, 2.3, 15.02], [-7.98, 0.0, 16.59], [-7.98, 2.3, 19.76], [-5.98, 1.15, 21.33], [-7.98, 0.0, 22.9], [-6.02, 1.22, 26.05], [-8.0, 2.37, 27.66], [-7.99, 0.05, 29.2], [-3.99, 2.3, 7.19], [-1.99, 1.15, 8.75], [-3.99, -0.0, 10.31], [-2.0, 1.15, 13.45], [-3.99, 2.3, 15.02], [-3.99, 0.0, 16.59], [-3.99, 2.3, 19.76], [-2.0, 1.15, 21.33], [-3.99, 0.0, 22.9], [-2.0, 1.22, 26.0], [-4.01, 2.38, 27.55], [-3.98, 0.12, 29.15], [-5.98, -1.16, 7.19], [-3.99, 4.6, 8.75], [-5.98, 3.45, 10.31], [-3.99, 4.61, 13.45], [-5.98, -1.15, 15.02], [-5.98, 3.46, 16.59], [-5.98, -1.15, 19.76], [-3.99, 4.61, 21.33], [-5.98, 3.46, 22.9], [-4.04, 4.69, 26.02], [-6.0, -1.07, 27.63], [-6.0, 3.55, 29.18], [-9.97, -1.16, 7.19], [-7.98, -2.31, 8.75], [-9.97, 3.45, 10.31], [-7.98, -2.3, 13.45], [0.0, 2.3, 15.02], [0.0, 0.0, 16.59], [0.0, 2.3, 19.76], [-7.98, -2.3, 21.33], [0.0, 0.0, 22.9], [-8.0, -2.25, 26.07], [-0.02, 2.36, 27.6], [-0.06, 0.05, 29.18], [-1.99, 5.75, 7.19], [-9.97, 1.15, 8.75], [-2.0, 3.45, 10.31], [-9.97, 1.15, 13.45], [-2.0, 5.76, 15.02], [-2.0, 3.46, 16.59], [-2.0, 5.76, 19.76], [-9.97, 1.15, 21.33], [-2.0, 3.46, 22.9], [-9.96, 1.21, 26.04], [-2.01, 5.84, 27.55], [-2.02, 3.54, 29.08], [-3.94, 3.4, 53.29], [-6.8, 3.77, 53.29], [-5.37, 0.13, 52.69], [-5.37, 3.59, 52.25], [-5.65, 1.79, 51.71], [-8.41, 1.93, 51.71], [-6.72, 3.66, 50.54], [-4.02, 3.51, 50.54], [-7.03, 1.86, 50.05], [-7.03, -1.6, 49.37], [-8.41, 2.19, 48.97], [-5.65, 1.52, 48.97], [-4.0, 3.26, 47.59], [-6.74, 3.92, 47.59], [-5.37, 0.13, 47.21], [-5.37, 3.59, 46.48], [-5.69, 1.77, 46.02], [-8.37, 1.95, 46.02], [-6.71, 3.68, 44.83], [-4.03, 3.5, 44.83], [-7.03, 1.86, 44.37], [-7.03, -1.6, 43.64], [-8.4, 2.19, 43.26], [-5.66, 1.53, 43.26], [-4.0, 3.26, 41.87], [-6.74, 3.92, 41.88], [-5.37, 0.13, 41.5], [-5.37, 3.59, 40.77], [-5.69, 1.77, 40.31], [-8.37, 1.95, 40.31], [-6.71, 3.68, 39.12], [-4.03, 3.5, 39.11], [-7.03, 1.86, 38.66], [-7.03, -1.6, 37.93], [-8.4, 2.19, 37.55], [-5.66, 1.53, 37.55], [-3.99, 3.26, 36.17], [-6.75, 3.92, 36.17], [-5.37, 0.13, 35.77], [-5.37, 3.59, 35.08], [-5.68, 1.78, 34.6], [-8.38, 1.94, 34.59], [-6.74, 3.66, 33.42], [-3.99, 3.51, 33.42], [-7.03, 1.86, 32.9], [-7.03, -1.6, 32.42], [-8.45, 2.06, 31.84], [-5.61, 1.65, 31.85], [-0.61, -0.06, 53.29], [-3.47, 0.32, 53.29], [-2.04, 3.58, 52.69], [-2.05, 0.13, 52.25], [-2.33, 5.24, 51.71], [-5.09, -1.52, 51.71], [-3.4, 0.2, 50.54], [-0.69, 0.06, 50.54], [-3.7, 5.31, 50.05], [-3.7, 1.86, 49.37], [-5.09, -1.26, 48.97], [-2.32, 4.98, 48.97], [-0.67, -0.2, 47.59], [-3.41, 0.46, 47.59], [-2.04, 3.58, 47.21], [-2.04, 0.13, 46.48], [-2.37, 5.22, 46.02], [-5.05, -1.51, 46.02], [-3.39, 0.22, 44.83], [-0.7, 0.04, 44.83], [-3.71, 5.31, 44.37], [-3.71, 1.86, 43.64], [-5.07, -1.27, 43.26], [-2.34, 4.99, 43.26], [-0.67, -0.2, 41.87], [-3.41, 0.46, 41.88], [-2.04, 3.58, 41.5], [-2.04, 0.13, 40.77], [-2.37, 5.22, 40.31], [-5.05, -1.51, 40.31], [-3.39, 0.22, 39.12], [-0.7, 0.04, 39.11], [-3.71, 5.31, 38.66], [-3.71, 1.86, 37.93], [-5.07, -1.27, 37.55], [-2.34, 4.99, 37.55], [-0.66, -0.2, 36.18], [-3.42, 0.46, 36.18], [-2.04, 3.59, 35.77], [-2.04, 0.13, 35.09], [-2.36, 5.24, 34.6], [-5.06, -1.52, 34.6], [-3.42, 0.21, 33.44], [-0.66, 0.05, 33.44], [-3.71, 5.32, 32.9], [-3.71, 1.85, 32.42], [-5.13, -1.4, 31.85], [-2.28, 5.14, 31.85], [-7.26, -0.06, 53.29], [-0.15, 3.77, 53.29], [-8.69, 3.58, 52.69], [-8.7, 0.13, 52.25], [-8.98, -1.67, 51.71], [-1.76, 1.93, 51.71], [-0.07, 3.66, 50.54], [-7.34, 0.06, 50.54], [-0.38, 1.86, 50.05], [-0.38, 5.31, 49.37], [-1.76, 2.19, 48.97], [-8.97, -1.93, 48.97], [-7.32, -0.2, 47.59], [-0.09, 3.92, 47.59], [-8.69, 3.58, 47.21], [-8.69, 0.13, 46.48], [-9.02, -1.69, 46.02], [-1.72, 1.95, 46.02], [-0.06, 3.68, 44.83], [-7.35, 0.04, 44.83], [-0.38, 1.86, 44.37], [-0.38, 5.31, 43.64], [-1.75, 2.19, 43.26], [-8.99, -1.92, 43.26], [-7.32, -0.2, 41.87], [-0.09, 3.92, 41.88], [-8.69, 3.58, 41.5], [-8.69, 0.13, 40.77], [-9.02, -1.69, 40.31], [-1.72, 1.95, 40.31], [-0.06, 3.68, 39.12], [-7.35, 0.04, 39.11], [-0.38, 1.86, 38.66], [-0.38, 5.31, 37.93], [-1.75, 2.19, 37.55], [-8.99, -1.92, 37.55], [-7.31, -0.2, 36.17], [-0.1, 3.92, 36.17], [-8.7, 3.59, 35.77], [-8.69, 0.13, 35.08], [-9.01, -1.67, 34.6], [-1.73, 1.93, 34.6], [-0.1, 3.66, 33.42], [-7.32, 0.05, 33.42], [-0.38, 1.86, 32.91], [-0.38, 5.32, 32.42], [-1.8, 2.03, 31.85], [-8.93, -1.8, 31.85]], "largest_force_eV_per_A": 0.016}, "run_times": ["structure search with the learned potential PET-MAD and D3 (204 atoms): 630 s on 16 vCPUs (AMD EPYC).", "r²SCAN+rVV10 potentials and edges of a bulk crystal in our DFT code, 2 runs (6 to 12 atoms): 5 to 11 s each on 16 vCPUs (AMD EPYC, Intel Xeon).", "HSE06 band edges of a bulk crystal in our DFT code, 2 runs (6 to 12 atoms): 9 s each on 16 vCPUs (AMD EPYC).", "r²SCAN+rVV10 relaxation of a slab in our DFT code, 3 runs (60 to 204 atoms): 26 to 531 s each on 16 vCPUs (AMD EPYC, Intel Xeon).", "r²SCAN+rVV10 single point of a slab in our DFT code, 3 runs (60 to 204 atoms): 19 to 265 s each on 16 vCPUs (AMD EPYC, Intel Xeon)."]}